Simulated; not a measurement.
{"formula": "BeS", "space_group": "P6_3mc", "property": "Raman spectrum", "method": {"name": "harmonic modes at Γ, from force constants, Born charges and Raman tensors by perturbation theory in r²SCAN, with Placzek's formula for a powder's areas at 532 nm and 300 K, off resonance", "program": "The DFT code, with our own scripts for the modes, their symmetries and their areas", "known_error": "In our tests on 40 insulators, half of 110 measured Raman lines were met within 1.4%, and nine in ten within 7%; the line of largest area was the one that is measured strongest in 8 of 10 crystals (whose spectra we took from memory), and no efficiency was set against a measured one."}, "notes": ["Strongest means of largest area. Widths aren't calculated, and a narrow line may stand taller.", "Only a few kinds of bond are examined in naming a mode's motion, so it may also stretch others.", "Polar modes are given at their transverse frequencies, with only the Raman area that is scattered within about 15 cm⁻¹ of those. Their longitudinal and oblique waves scatter at other frequencies, and are left out of the lines, the total and the shares.", "The remaining notes are on the crystal's structure and ground state.", "The gap in r²SCAN is typically 20 to 30% too narrow, by our tests."], "caution": "Some of these results are doubtful; see the notes after them.", "structure": {"cell": {"a": 3.442, "c": 56.259}, "sites": [["Be", "2a", 0, 0, 0], ["Be", "2a", 0, 0, 0.1499], ["Be", "2a", 0, 0, 0.2999], ["Be", "2b", "1/3", "2/3", 0.05], ["Be", "2b", "1/3", "2/3", 0.1999], ["Be", "2b", "1/3", "2/3", 0.3498], ["Be", "2b", "1/3", "2/3", 0.45], ["Be", "2b", "1/3", "2/3", 0.6], ["Be", "2b", "1/3", "2/3", 0.7499], ["Be", "2b", "1/3", "2/3", 0.8999], ["S", "2a", 0, 0, 0.0375], ["S", "2a", 0, 0, 0.1874], ["S", "2a", 0, 0, 0.3373], ["S", "2b", "1/3", "2/3", 0.0875], ["S", "2b", "1/3", "2/3", 0.2374], ["S", "2b", "1/3", "2/3", 0.3873], ["S", "2b", "1/3", "2/3", 0.4875], ["S", "2b", "1/3", "2/3", 0.6374], ["S", "2b", "1/3", "2/3", 0.7874], ["S", "2b", "1/3", "2/3", 0.9375]], "relaxed_in": "r²SCAN", "starting_structure": "a guess, made by putting other elements into another crystal's structure, and relaxing or resizing it with learned potentials"}, "values": {"lines_allowed_by_symmetry": 58, "strongest_line_cm-1": 563, "strongest_line_percent_of_area": 41, "strongest_line_efficiency_1e-9_per_cm_per_sr": 51, "total_efficiency_1e-9_per_cm_per_sr": 120, "lines": [{"frequency_cm-1": 30, "symmetry": "E2", "area_percent_of_strongest": null, "kinetic_energy_and_motion": "S 78%, Be 22%"}, {"frequency_cm-1": 30, "symmetry": "E2", "area_percent_of_strongest": null, "kinetic_energy_and_motion": "S 78%, Be 22%"}, {"frequency_cm-1": 59, "symmetry": "E1", "area_percent_of_strongest": "<1", "kinetic_energy_and_motion": "S 78%, Be 22%"}, {"frequency_cm-1": 59, "symmetry": "E1", "area_percent_of_strongest": "<1", "kinetic_energy_and_motion": "S 78%, Be 22%"}, {"frequency_cm-1": 85, "symmetry": "E2", "area_percent_of_strongest": "<1", "kinetic_energy_and_motion": "S 78%, Be 22%"}, {"frequency_cm-1": 86, "symmetry": "E2", "area_percent_of_strongest": "<1", "kinetic_energy_and_motion": "S 78%, Be 22%"}, {"frequency_cm-1": 108, "symmetry": "E1", "area_percent_of_strongest": "<1", "kinetic_energy_and_motion": "S 79%, Be 21%"}, {"frequency_cm-1": 109, "symmetry": "E1", "area_percent_of_strongest": "<1", "kinetic_energy_and_motion": "S 79%, Be 21%"}, {"frequency_cm-1": 112, "symmetry": "A1", "area_percent_of_strongest": "<1", "kinetic_energy_and_motion": "S 79%, Be 21%"}, {"frequency_cm-1": 112, "symmetry": "A1", "area_percent_of_strongest": "<1", "kinetic_energy_and_motion": "S 79%, Be 21%"}, {"frequency_cm-1": 128, "symmetry": "E2", "area_percent_of_strongest": "<1", "kinetic_energy_and_motion": "S 79%, Be 21%"}, {"frequency_cm-1": 128, "symmetry": "E2", "area_percent_of_strongest": "<1", "kinetic_energy_and_motion": "S 79%, Be 21%"}, {"frequency_cm-1": 143, "symmetry": "E1", "area_percent_of_strongest": "<1", "kinetic_energy_and_motion": "S 80%, Be 20%"}, {"frequency_cm-1": 144, "symmetry": "E1", "area_percent_of_strongest": "<1", "kinetic_energy_and_motion": "S 79%, Be 21%"}, {"frequency_cm-1": 155, "symmetry": "E2", "area_percent_of_strongest": "<1", "kinetic_energy_and_motion": "S 80%, Be 20%"}, {"frequency_cm-1": 156, "symmetry": "E2", "area_percent_of_strongest": "<1", "kinetic_energy_and_motion": "S 80%, Be 20%"}, {"frequency_cm-1": 163, "symmetry": "E1", "area_percent_of_strongest": "<1", "kinetic_energy_and_motion": "S 80%, Be 20%"}, {"frequency_cm-1": 164, "symmetry": "E1", "area_percent_of_strongest": "<1", "kinetic_energy_and_motion": "S 80%, Be 20%"}, {"frequency_cm-1": 168, "symmetry": "E2", "area_percent_of_strongest": "<1", "kinetic_energy_and_motion": "S 80%, Be 20%"}, {"frequency_cm-1": 169, "symmetry": "E2", "area_percent_of_strongest": "<1", "kinetic_energy_and_motion": "S 80%, Be 20%"}, {"frequency_cm-1": 170, "symmetry": "E1", "area_percent_of_strongest": "<1", "kinetic_energy_and_motion": "S 80%, Be 20%"}, {"frequency_cm-1": 214, "symmetry": "A1", "area_percent_of_strongest": "<1", "kinetic_energy_and_motion": "S 82%, Be 18%"}, {"frequency_cm-1": 215, "symmetry": "A1", "area_percent_of_strongest": "<1", "kinetic_energy_and_motion": "S 82%, Be 18%"}, {"frequency_cm-1": 298, "symmetry": "A1", "area_percent_of_strongest": "<1", "kinetic_energy_and_motion": "S 88%"}, {"frequency_cm-1": 300, "symmetry": "A1", "area_percent_of_strongest": "<1", "kinetic_energy_and_motion": "S 88%"}, {"frequency_cm-1": 356, "symmetry": "A1", "area_percent_of_strongest": "<1", "kinetic_energy_and_motion": "S 95%"}, {"frequency_cm-1": 357, "symmetry": "A1", "area_percent_of_strongest": "<1", "kinetic_energy_and_motion": "S 96%"}, {"frequency_cm-1": 378, "symmetry": "A1", "area_percent_of_strongest": "<1", "kinetic_energy_and_motion": "S 100%"}, {"frequency_cm-1": 537, "symmetry": "E1", "area_percent_of_strongest": "<1", "kinetic_energy_and_motion": "Be 80%, S 20%; stretches Be–S"}, {"frequency_cm-1": 537, "symmetry": "E2", "area_percent_of_strongest": 6, "kinetic_energy_and_motion": "Be 80%, S 20%; stretches Be–S"}, {"frequency_cm-1": 543, "symmetry": "E2", "area_percent_of_strongest": "<1", "kinetic_energy_and_motion": "Be 80%, S 20%; stretches Be–S"}, {"frequency_cm-1": 543, "symmetry": "E1", "area_percent_of_strongest": "<1", "kinetic_energy_and_motion": "Be 80%, S 20%; stretches Be–S"}, {"frequency_cm-1": 543, "symmetry": "E1", "area_percent_of_strongest": "<1", "kinetic_energy_and_motion": "Be 80%, S 20%; stretches Be–S"}, {"frequency_cm-1": 544, "symmetry": "E2", "area_percent_of_strongest": "<1", "kinetic_energy_and_motion": "Be 80%, S 20%; stretches Be–S"}, {"frequency_cm-1": 545, "symmetry": "E2", "area_percent_of_strongest": "<1", "kinetic_energy_and_motion": "Be 80%, S 20%; stretches Be–S"}, {"frequency_cm-1": 546, "symmetry": "E1", "area_percent_of_strongest": "<1", "kinetic_energy_and_motion": "Be 79%, S 21%; stretches Be–S"}, {"frequency_cm-1": 547, "symmetry": "E1", "area_percent_of_strongest": "<1", "kinetic_energy_and_motion": "Be 79%, S 21%; stretches Be–S"}, {"frequency_cm-1": 549, "symmetry": "E2", "area_percent_of_strongest": 3, "kinetic_energy_and_motion": "Be 79%, S 21%; stretches Be–S"}, {"frequency_cm-1": 550, "symmetry": "E2", "area_percent_of_strongest": "<1", "kinetic_energy_and_motion": "Be 79%, S 21%; stretches Be–S"}, {"frequency_cm-1": 553, "symmetry": "E1", "area_percent_of_strongest": "<1", "kinetic_energy_and_motion": "Be 79%, S 21%; stretches Be–S"}, {"frequency_cm-1": 553, "symmetry": "E1", "area_percent_of_strongest": "<1", "kinetic_energy_and_motion": "Be 79%, S 21%; stretches Be–S"}, {"frequency_cm-1": 557, "symmetry": "E2", "area_percent_of_strongest": 11, "kinetic_energy_and_motion": "Be 78%, S 22%; stretches Be–S"}, {"frequency_cm-1": 557, "symmetry": "E2", "area_percent_of_strongest": "<1", "kinetic_energy_and_motion": "Be 78%, S 22%; stretches Be–S"}, {"frequency_cm-1": 560, "symmetry": "E1", "area_percent_of_strongest": "<1", "kinetic_energy_and_motion": "Be 78%, S 22%; stretches Be–S"}, {"frequency_cm-1": 561, "symmetry": "E1", "area_percent_of_strongest": "<1", "kinetic_energy_and_motion": "Be 78%, S 22%; stretches Be–S"}, {"frequency_cm-1": 563, "symmetry": "E2", "area_percent_of_strongest": "<1", "kinetic_energy_and_motion": "Be 78%, S 22%; stretches Be–S"}, {"frequency_cm-1": 563, "symmetry": "A1", "area_percent_of_strongest": 64, "kinetic_energy_and_motion": "Be 78%, S 22%; stretches Be–S"}, {"frequency_cm-1": 563, "symmetry": "E2", "area_percent_of_strongest": 100, "kinetic_energy_and_motion": "Be 78%, S 22%; stretches Be–S"}, {"frequency_cm-1": 564, "symmetry": "E1", "area_percent_of_strongest": 55, "kinetic_energy_and_motion": "Be 78%, S 22%; stretches Be–S"}, {"frequency_cm-1": 616, "symmetry": "A1", "area_percent_of_strongest": "<1", "kinetic_energy_and_motion": "Be 100%; stretches Be–S"}, {"frequency_cm-1": 623, "symmetry": "A1", "area_percent_of_strongest": "<1", "kinetic_energy_and_motion": "Be 96%; stretches Be–S"}, {"frequency_cm-1": 624, "symmetry": "A1", "area_percent_of_strongest": "<1", "kinetic_energy_and_motion": "Be 96%; stretches Be–S"}, {"frequency_cm-1": 640, "symmetry": "A1", "area_percent_of_strongest": "<1", "kinetic_energy_and_motion": "Be 88%; stretches Be–S"}, {"frequency_cm-1": 641, "symmetry": "A1", "area_percent_of_strongest": "<1", "kinetic_energy_and_motion": "Be 88%; stretches Be–S"}, {"frequency_cm-1": 657, "symmetry": "A1", "area_percent_of_strongest": "<1", "kinetic_energy_and_motion": "Be 82%, S 18%; stretches Be–S"}, {"frequency_cm-1": 658, "symmetry": "A1", "area_percent_of_strongest": "<1", "kinetic_energy_and_motion": "Be 82%, S 18%; stretches Be–S"}, {"frequency_cm-1": 669, "symmetry": "A1", "area_percent_of_strongest": "<1", "kinetic_energy_and_motion": "Be 79%, S 21%; stretches Be–S"}, {"frequency_cm-1": 670, "symmetry": "A1", "area_percent_of_strongest": "<1", "kinetic_energy_and_motion": "Be 79%, S 21%; stretches Be–S"}], "optical_modes_by_where_symmetry_allows_them": {"Raman": "20E2", "Raman and infrared": "19A1 + 19E1", "neither Raman nor infrared": "20B1"}, "mean_electronic_permittivity": 4.94}, "ground_state": {"method": "r²SCAN", "program": "dft", "energy_above_hull_meV_per_atom": 0, "magnetic_order": "none"}, "notes_on_the_results": {"notes": ["Its lines under 50 cm⁻¹ aren't counted among the strongest, in the shares or in the efficiencies. They lie close to the laser's own line, and their areas go nearly as the inverse square of an unsure frequency. As calculated, and in percent of the strongest line above 50 cm⁻¹, those areas are under 1 at 30 and 1 at 30 cm⁻¹.", "A spectrum might not resolve the strongest and the lines at 562.8, 563.0 and 563.9 cm⁻¹. As one line, they would have an efficiency of 111 × 10⁻⁹ per cm and steradian, but only vibrations that symmetry makes equal count as one line here.", "For the three strongest lines above 50 cm⁻¹, the sites with at least 15% of the kinetic energy are: Be5 (16%) and Be2 (15%) in the E2 line at 563 cm⁻¹; none in the A1 line at 563 cm⁻¹; none in the E1 line at 564 cm⁻¹. An element's sites are numbered in the structure's order.", "In its harmonic spectrum, by frozen waves, a mode at Γ or on the zone's boundary is too soft, beside the calculation's noise, to be sure of its frequency or that it's real."]}, "run_times": {"this_property": ["r²SCAN DFPT Γ-point phonons, permittivity and Born charges with their ground state (40 atoms, 49 k-points, further k-points of its own for the field's response): 3.8 min on 16 vCPUs (AMD EPYC).", "r²SCAN DFPT Raman tensors and χ⁽²⁾ with their ground state (40 atoms, 25 k-points, 100-point k-mesh for the density and further k-points of its own for the field's response): 4.7 min on 16 vCPUs (AMD EPYC).", "Together these used 2.3 vCPU-hours."]}}